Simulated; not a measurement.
{"formula": "Fr2TcF6", "space_group": "P-3m1", "property": "magnetic ground state among collinear orders", "method": {"name": "r²SCAN", "program": "dft", "known_error": "On insulators without a U in our tests, it told rightly whether a magnet has a net moment or is an antiferromagnet in 124 of 135, missed measured ordered moments by 0.4 μB on average, and gave an order to 9 of 22 that really have none."}, "notes": ["The moments are spins alone, and a site's is that within a sphere whose radius is about 0.4 of its atom's shortest bond. That holds only a third to three quarters of a 4d or 5d ion's spin.", "The values with spin–orbit coupling rest on a further run, with no atom moved and the spins started along c. All the others leave it out.", "Nearly all the compounds of Fr from which the hull is built are copies of like elements' compounds, so a missing competing phase is likelier than usual."], "caution": "Some of these results are doubtful; see the notes after them.", "values": {"magnetic_order": "antiferromagnetic", "kind_of_order_is_decided_in_this_method": false, "net_moment_μB_per_formula_unit": 0.0, "site_moments_μB": {"Tc": [1.73, -1.73], "F": [0.07, -0.07]}, "with_spin_orbit": {"sizes_of_spin_moments_μB": {"Tc": 1.73}}, "without_it_on_the_same_k_points": {"sizes_of_spin_moments_μB": {"Tc": 1.73}}, "list_of_orders": [{"order": "the ground state's order (spins opposed in all of the Tc–Tc pairs at 5.08 Å and 2/3 at 6.40 Å)", "energy_meV_per_magnetic_atom": -0.5}, {"order": "spins opposed in none of the Tc–Tc pairs at 5.08 Å and 2/3 at 6.40 Å", "energy_meV_per_magnetic_atom": -0.2}, {"order": "spins opposed in all of the Tc–Tc pairs at 5.08 Å and none at 6.40 Å", "energy_meV_per_magnetic_atom": -0.2}, {"order": "parallel spins", "energy_meV_per_magnetic_atom": 0}]}, "structure": {"cell": {"a": 6.397, "c": 5.082}, "sites": [["Fr", "2d", "1/3", "2/3", 0.2975], ["Tc", "1a", 0, 0, 0], ["F", "6i", 0.1464, 0.8536, 0.7877]], "relaxed_in": "r²SCAN", "starting_structure": "a guess, made by putting other elements into another crystal's structure, with its cell estimated from like compounds, by learned potentials and a fit to DFT's volumes"}, "ground_state": {"method": "r²SCAN", "program": "dft", "energy_above_hull_meV_per_atom": 0}, "notes_on_the_results": {"notes": ["By their coarse meshes of k-points, the list's energies can be several meV off.", "The lowest orders that were compared lie within 1 meV per magnetic atom of each other, so in this method the crystal would order only below about 10 K, if at all, unless other pairs of spins couple more strongly.", "The magnetic order is undecided, since the lowest states are too close to rank with confidence. One of them has a net moment of 3.0 μB per formula unit, and the values are for another. Spins are opposed in all of the Tc–Tc pairs at 5.08 Å and in 2/3 at 6.40 Å. The spins form alternating (011) layers, 3.7 Å apart.", "This is the lowest state found from five collinear starts. The list's distances and energies, per Tc, are from rougher runs with fewer k-points, on the structure relaxed from parallel spins. With the full k-points, and relaxed only where that promised a gain, this state lies 0.4 meV per Tc below parallel spins. Relaxing this order promised next to no gain, so its structure is the one to which the parallel start relaxed. The list leaves out the state without moments, which lies at +2162.", "Without a U, the gap in r²SCAN of a compound with moments on an open d shell can be several times too narrow."]}}